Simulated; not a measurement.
{"series": "Ordered monolayers: R = phenyl; bare Ru(0001); 4.54 molecules per nm²", "what_changes": "the head", "about": "These values are gathered from the members' own records, and the series may have further members that aren't given here. A pair of members is compared in the methods that have both. The methods disagree on it if two put it in opposite orders, each by more than any stated margin, and it's otherwise too close to tell if one is within that margin. Signs are counted likewise. A percentage is null where the mean size is within the margin. Agreement between methods doesn't show that they're right.", "quantities": [{"quantity": "the energy of the equation, per molecule, in eV", "methods_and_checks": ["Plane-wave PAW DFT in VASP 6.6.1, at 0 K with no vibrations. rev-vdW-DF2 relaxed the structures, and r²SCAN+rVV10, optB88-vdW and BEEF-vdW are single points on those. These calculations missed our marks against measured monolayers, as their changes of work function are off by 69 to 87%, mostly too negative, and their energies are unchecked. A second, harder search of 55 random layers found a packing over 0.1 eV lower for 3 of them, by up to 0.3 eV (16%). It moved their changes of work function, which depend strongly on the packing, by about 0.14 eV (12%) on average, and by up to 1.6 eV."], "members": [{"member": "R–COOH → RCOO* + ½ H₂", "rev-vdW-DF2": -1.69, "r²SCAN+rVV10": -1.91, "optB88-vdW": -1.89, "BEEF-vdW": -1.21}, {"member": "R–C≡CH → RCC* + ½ H₂", "rev-vdW-DF2": -2.76, "r²SCAN+rVV10": -3.0, "optB88-vdW": -2.67, "BEEF-vdW": -2.05}, {"member": "R–NH₂ → RNH₂*", "note": "Not every molecule has a bond to the face, going by distances. A ring has leant over, and binds the metal through its own carbons, so its values are unlike an upright layer's, which in BEEF-vdW is often the lower.", "rev-vdW-DF2": -1.57, "r²SCAN+rVV10": -1.73, "optB88-vdW": -1.52, "BEEF-vdW": -0.85}, {"member": "R–OH → RO* + ½ H₂", "note": "This layer is overcrowded: in rev-vdW-DF2 that of 3.97 per nm², at -1.73 eV a molecule, is lower even per area.", "rev-vdW-DF2": -1.03, "r²SCAN+rVV10": -1.19, "optB88-vdW": -1.12}, {"member": "R–PO(OH)₂ → RPO₃* + H₂", "rev-vdW-DF2": -2.27, "r²SCAN+rVV10": -2.52, "optB88-vdW": -2.48, "BEEF-vdW": -1.56}, {"member": "R–PO(OH)₂ → RPO₃H* + ½ H₂", "rev-vdW-DF2": -2.42, "r²SCAN+rVV10": -2.78, "optB88-vdW": -2.62, "BEEF-vdW": -1.67}, {"member": "R–SH → RS* + ½ H₂", "rev-vdW-DF2": -2.43, "r²SCAN+rVV10": -2.65, "optB88-vdW": -2.42, "BEEF-vdW": -1.91}, {"member": "R–SO₃H → RSO₃* + ½ H₂", "rev-vdW-DF2": -2.14, "r²SCAN+rVV10": -2.51, "optB88-vdW": -2.34, "BEEF-vdW": -1.53}]}, {"quantity": "the change of work function, in eV", "methods_and_checks": ["Plane-wave PAW DFT in VASP 6.6.1, at 0 K with no vibrations. rev-vdW-DF2 relaxed the structures, and r²SCAN+rVV10, optB88-vdW and BEEF-vdW are single points on those. These calculations missed our marks against measured monolayers, as their changes of work function are off by 69 to 87%, mostly too negative, and their energies are unchecked. A second, harder search of 55 random layers found a packing over 0.1 eV lower for 3 of them, by up to 0.3 eV (16%). It moved their changes of work function, which depend strongly on the packing, by about 0.14 eV (12%) on average, and by up to 1.6 eV."], "members": [{"member": "R–COOH → RCOO* + ½ H₂", "rev-vdW-DF2": -1.83, "r²SCAN+rVV10": -1.84, "optB88-vdW": -1.78, "BEEF-vdW": -1.66}, {"member": "R–C≡CH → RCC* + ½ H₂", "rev-vdW-DF2": -1.28, "r²SCAN+rVV10": -1.26, "optB88-vdW": -1.24, "BEEF-vdW": -1.11}, {"member": "R–NH₂ → RNH₂*", "note": "Not every molecule has a bond to the face, going by distances. A ring has leant over, and binds the metal through its own carbons, so its values are unlike an upright layer's, which in BEEF-vdW is often the lower.", "rev-vdW-DF2": -2.76, "r²SCAN+rVV10": -2.82, "optB88-vdW": -2.73, "BEEF-vdW": -2.61}, {"member": "R–OH → RO* + ½ H₂", "note": "This layer is overcrowded: in rev-vdW-DF2 that of 3.97 per nm², at -1.73 eV a molecule, is lower even per area.", "rev-vdW-DF2": -1.35, "r²SCAN+rVV10": -1.29, "optB88-vdW": -1.29, "BEEF-vdW": -1.14}, {"member": "R–PO(OH)₂ → RPO₃* + H₂", "rev-vdW-DF2": -1.37, "r²SCAN+rVV10": -1.24, "optB88-vdW": -1.29, "BEEF-vdW": -1.13}, {"member": "R–PO(OH)₂ → RPO₃H* + ½ H₂", "rev-vdW-DF2": -2.79, "r²SCAN+rVV10": -2.78, "optB88-vdW": -2.74, "BEEF-vdW": -2.58}, {"member": "R–SH → RS* + ½ H₂", "rev-vdW-DF2": -2.22, "r²SCAN+rVV10": -2.21, "optB88-vdW": -2.15, "BEEF-vdW": -2.01}, {"member": "R–SO₃H → RSO₃* + ½ H₂", "rev-vdW-DF2": -3.04, "r²SCAN+rVV10": -3.06, "optB88-vdW": -2.99, "BEEF-vdW": -2.83}], "agreement": {"margin": 0.3, "all methods": {"on_each_member's_sign": {"agree": 8, "disagree": 0}, "on_each_pair's_order": {"agree": 22, "disagree": 0, "too_close_to_tell": 6}}, "r²SCAN+rVV10 against rev-vdW-DF2": {"on_each_member's_sign": {"agree": 8, "disagree": 0}, "on_each_pair's_order": {"agree": 22, "disagree": 0, "too_close_to_tell": 6}, "mean_difference": 0.0175, "mean_absolute_difference_as_percent_of_the_mean_size": 1.9, "mean_absolute_difference_in_changes_between_members_as_percent_of_their_mean_size": 7.6}, "optB88-vdW against rev-vdW-DF2": {"on_each_member's_sign": {"agree": 8, "disagree": 0}, "on_each_pair's_order": {"agree": 22, "disagree": 0, "too_close_to_tell": 6}, "mean_difference": 0.0537, "mean_absolute_difference_as_percent_of_the_mean_size": 2.6, "mean_absolute_difference_in_changes_between_members_as_percent_of_their_mean_size": 2.2}, "BEEF-vdW against rev-vdW-DF2": {"on_each_member's_sign": {"agree": 8, "disagree": 0}, "on_each_pair's_order": {"agree": 22, "disagree": 0, "too_close_to_tell": 6}, "mean_difference": 0.196, "mean_absolute_difference_as_percent_of_the_mean_size": 9.4, "mean_absolute_difference_in_changes_between_members_as_percent_of_their_mean_size": 3.9}}}]}